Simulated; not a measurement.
{"formula": "KScCl4", "space_group": "Pbcn", "property": "Bader charges", "method": {"name": "r²SCAN+rVV10, with Bader's analysis of the density", "program": "our DFT code", "known_error": "In our tests on over 100 crystals, our DFT code's and VASP's mean charges of an element differed by 0.01 e in the median, and by about 0.3 e at most, in perchlorates, where our DFT code's match a calculation with all the electrons."}, "notes": ["A Bader charge is not an oxidation state: in a salt it's usually smaller, and in an alloy it also counts how the atoms share the space.", "Our own script averages the atoms' charges, and gives any maximum of the density on a bond between two like atoms of a non-metal or metalloid to those atoms.", "The remaining notes are on the crystal's structure and ground state.", "The gap of a halide in r²SCAN+rVV10 is typically 25 to 35% too narrow, by our tests."], "structure": {"cell": {"a": 6.777, "b": 16.416, "c": 6.412}, "sites": [["K", "4c", 0, 0.1748, 0.25], ["Sc", "4c", 0, 0.433, 0.25], ["Cl", "8d", 0.2037, 0.4538, 0.5737], ["Cl", "8d", 0.2278, 0.3317, 0.1285]], "relaxed_in": "r²SCAN+rVV10", "starting_structure": "a guess, made by putting other elements into another crystal's structure, and relaxing or resizing it with learned potentials"}, "values": {"mean_charges_e": {"K": 0.88, "Sc": 2.02, "Cl": -0.72}, "mean_basin_volumes_Å3": {"K": 21.8, "Sc": 9.7, "Cl": 34.7}}, "ground_state": {"method": "r²SCAN+rVV10", "program": "our DFT code", "energy_above_hull_meV_per_atom": 15, "magnetic_order": "none"}, "notes_on_the_results": {"notes": ["The basins leave out 5% of the cell, where the density is under 0.001 electrons per bohr³."]}, "run_times": {"this_property": ["Our DFT code, r²SCAN+rVV10 single point with Bader charges (24 atoms, 60 k-points): 18 s on 16 vCPUs (Intel Xeon)."]}}